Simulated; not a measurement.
{"material": "Fm-3m Ir(100) on P6₃mc GaN(11-20)", "family": "metals on semiconductors and insulators", "design": {"substrate": "GaN", "film": "Ir", "fit": 1}, "method": "One abrupt interface between two stoichiometric slabs in vacuum, at 0 K, with the film strained to the substrate. Indices are on the axes of each space group's standard setting. Each crystal was relaxed beforehand in r²SCAN+rVV10 in VASP. The learned potential PET-MAD ranked its faces and endings, and with D3 chose the arrangement, and but for magnetic metals and some other magnets set the film's thinning and inner displacements and each slab's far face, which DFT holds as they are. r²SCAN+rVV10 in our DFT code (PAW, 480 eV, dipole correction) relaxed up to 6 Å on each side of the interface, and the same atoms of each slab alone, for up to three pairs of endings. The values are those of the pair with the highest work of separation less the cost of its two cuts, which is the potential's less what the bare slabs gain in DFT. Band edges are those of the unstrained bulk crystals in HSE06, plus any spin–orbit shift from r²SCAN in VASP, lined up by the atoms' potentials in each slab's middle, and followed to the interface along any field there.", "check_against_measurements": {"summary": "The barriers were compared with published measurements on 249 pairs, whatever face was measured and with a pair's two barriers related by its measured gap, and were 0.45 eV off for electrons and 0.53 for holes (root mean square), with the largest misses on wide gaps. Their differences between two substrates under one metal beat predicting none, though for electrons only narrowly without the gaps of over 5 eV, but those between two metals on one substrate didn't: they were 0.44 eV off against 0.38, though 70% of those measured at 0.2 eV or more had the right sign. The works were compared with those of 62 pairs, mostly from liquid drops on ceramics or glass and then raised by 28% (the median by which the solid metals' calculated surface energies exceed their liquids' measured surface tensions), and were 0.76 J/m² too high on average, most of all on nitrides, SiC and diamond, and their differences were worse than predicting none (1.04 against 0.54 J/m²). The dipole is unchecked. Where two metals' barriers were calculated to differ by 0.65 eV or more, the measured difference was typically a third of that, so a ranking of metals is the calculation's, and may not hold in real contacts. The 25 electron barriers that were calculated at 0.6 eV or less, with 1.5 eV or more for holes, were 0.5 eV too low on average. About a fifth of the library was added after this comparison: most of its magnets, ordered alloys and semimetals, every crystal of over 24 atoms, and those with Pr, Nd or a noble gas. Eleven electron barriers with those metals, seven of them Cr's, were then 0.77 eV off, or 0.43 without Cr on BN, which was 2.2 eV too low. Three more were stopped unfinished.", "properties": {"electron barrier": {"bar": "missed, with an error in a change of substrate of 0.63 eV, against a bar of 0.40 and 1.31 for predicting no change", "least_change_taken_as_resolved": "0.65 eV"}, "hole barrier": {"bar": "missed, with an error in a change of substrate of 0.80 eV, against a bar of 0.40 and 1.71 for predicting no change", "least_change_taken_as_resolved": "0.8 eV"}}, "failed": {"a barrier's change between two metals on one substrate": "an error of 0.44 eV, against a bar of 0.40 and 0.38 for predicting no change", "work of separation": "an error in a change of 1.04 J/m², against a bar of 0.45 and 0.54 for predicting no change"}}, "known_limit": "Against measurements of liquid metals on crystals with a gap, this method's works of separation did worse than predicting no change. They are those of ideal, clean faces, and can be many times the measured ones, above all on diamond, SiC and nitrides.", "warnings": ["Nothing tests how far the two crystals would react in time, or whether this interface could be grown. Other faces, endings or oxygen contents can give very different values."], "substrate": {"formula": "GaN", "space_group": "P6_3mc", "lattice_lengths_A": [3.182, 3.182, 5.183], "face": "(11-20)", "cells_in_the_ending": 1, "outer_planes_before_relaxing": "Ga₂N₂, Ga₂N₂ at 1.6 Å", "on_the_relaxed_bare_face": "each element's outermost atom lies at a depth of 0.0 Å for N and 0.2 Å for Ga", "hse06_gap_eV": 3.2, "r2scan_rvv10_gap_without_spin_orbit_coupling_eV": 2.32, "spin_orbit_coupling_included": true, "bare_ionisation_energy_eV": 6.62, "bare_electron_affinity_eV": 3.42}, "film": {"formula": "Ir", "space_group": "Fm-3m", "lattice_lengths_A": [3.833, 3.833, 3.833], "face": "(100)", "cells_in_the_ending": 1, "outer_planes_before_relaxing": "Ir, Ir at 1.9 Å", "note": "The lattice lengths are the unstrained crystal's, and the bare levels the strained film's.", "bare_work_function_eV": 5.75}, "fit": "4 cells of Ir(100) on 1 of GaN(11-20), with [01-1] along [0001], in 28.6 Å² and 76 atoms; the film is strained by +1.7% and −4.4% in the plane and +1.0% along its normal", "values": {"electron_barrier_eV": 1.49, "hole_barrier_eV": 1.71, "work_of_separation_J_per_m2": 3.19, "shortest_distance_across_A": 2.12, "interface_dipole_eV": 0.84}, "standard_errors": {}, "definitions": {"electron_barrier_eV": "The substrate's conduction edge less the Fermi level.", "hole_barrier_eV": "The Fermi level less the substrate's valence edge.", "work_of_separation_J_per_m2": "The energy to part the interface into two relaxed slabs, with the film still strained.", "shortest_distance_across_A": "The shortest distance between an atom of the substrate and one of the film.", "interface_dipole_eV": "How far joining raises the film's levels against the substrate's, from where a common vacuum level puts them."}, "search": ["the learned potential PET-MAD, with D3's dispersion, relaxed 32 placings, and has a work of separation of 3.02 J/m² for this one", "GaN ends, before relaxing and in one cell of its face, in Ga₂N₂, Ga₂N₂ at 1.6 Å"], "other_endings": [], "bonding": "shortest distance across 2.12 Å (Ir–N, the film's atom first); contacts within 1.17 times their covalent radii and 0.7 Å of both atoms' shortest: Ir–N 7.0 per nm² at 2.12 Å, Ir–Ga 7.0 per nm² at 2.44 Å", "structure": {"cell_A": [[5.183, 0.0, 0.0], [0.0, 5.512, 0.0], [0.0, 0.0, 44.8]], "symbols": "Ga Ga N N Ga Ga N N Ga Ga N N Ga Ga N N Ga Ga N N Ga Ga N N Ga Ga N N Ga Ga N N Ga Ga N N Ga Ga N N Ga Ga N N Ga Ga N N Ir Ir Ir Ir Ir Ir Ir Ir Ir Ir Ir Ir Ir Ir Ir Ir Ir Ir Ir Ir Ir Ir Ir Ir Ir Ir Ir Ir", "substrate_atoms": 48, "positions_from_the_learned_potential_A": [[5.06, 0.73, 7.07], [2.46, 4.78, 7.07], [3.25, 0.93, 6.84], [0.66, 4.57, 6.84], [5.18, 3.65, 8.39], [2.59, 1.86, 8.39], [3.23, 3.68, 8.43], [0.64, 1.84, 8.43], [5.18, 0.91, 10.05], [2.59, 4.6, 10.05], [3.22, 0.93, 10.02], [0.63, 4.58, 10.02], [5.18, 3.67, 11.61], [2.59, 1.84, 11.61], [3.23, 3.67, 11.61], [0.64, 1.84, 11.61], [5.18, 0.92, 13.2], [2.59, 4.59, 13.2], [3.23, 0.92, 13.2], [0.64, 4.59, 13.2], [5.18, 3.67, 14.79], [2.59, 1.84, 14.79], [3.23, 3.67, 14.79], [0.64, 1.84, 14.79], [5.18, 0.92, 16.39], [2.59, 4.59, 16.39], [3.23, 0.92, 16.39], [0.64, 4.59, 16.39], [5.18, 3.67, 17.98], [2.59, 1.84, 17.98], [3.23, 3.67, 17.98], [0.64, 1.84, 17.98], [0.0, 0.92, 19.56], [2.59, 4.6, 19.56], [3.23, 0.92, 19.56], [0.64, 4.6, 19.56], [5.18, 3.67, 21.13], [2.59, 1.85, 21.13], [3.23, 3.68, 21.16], [0.64, 1.83, 21.16], [5.18, 0.9, 22.74], [2.59, 4.62, 22.74], [3.24, 0.92, 22.7], [0.65, 4.6, 22.7], [0.03, 3.66, 24.25], [2.62, 1.85, 24.25], [3.26, 3.69, 24.29], [0.67, 1.83, 24.29], [3.21, 4.13, 37.96], [4.5, 2.75, 36.1], [3.21, 4.13, 34.17], [4.5, 2.76, 32.22], [3.21, 4.12, 30.27], [4.51, 2.75, 28.34], [3.18, 4.16, 26.32], [0.62, 4.13, 37.96], [1.91, 2.75, 36.1], [0.61, 4.13, 34.17], [1.91, 2.76, 32.22], [0.62, 4.15, 30.3], [1.92, 2.76, 28.34], [0.61, 4.14, 26.56], [3.21, 1.37, 37.96], [4.5, 5.51, 36.1], [3.21, 1.38, 34.17], [4.5, 0.0, 32.22], [3.21, 1.37, 30.3], [4.51, 5.5, 28.34], [3.2, 1.37, 26.55], [0.62, 1.37, 37.96], [1.91, 5.51, 36.1], [0.61, 1.38, 34.17], [1.91, 0.0, 32.22], [0.62, 1.39, 30.27], [1.92, 0.01, 28.34], [0.59, 1.36, 26.32]], "relaxed_positions_A": [[5.06, 0.73, 7.07], [2.46, 4.78, 7.07], [3.25, 0.93, 6.84], [0.66, 4.57, 6.84], [5.18, 3.65, 8.39], [2.59, 1.86, 8.39], [3.23, 3.68, 8.43], [0.64, 1.84, 8.43], [5.18, 0.91, 10.05], [2.59, 4.6, 10.05], [3.22, 0.93, 10.02], [0.63, 4.58, 10.02], [5.18, 3.67, 11.61], [2.59, 1.84, 11.61], [3.23, 3.67, 11.61], [0.64, 1.84, 11.61], [5.18, 0.92, 13.2], [2.59, 4.59, 13.2], [3.23, 0.92, 13.2], [0.64, 4.59, 13.2], [5.18, 3.67, 14.79], [2.59, 1.84, 14.79], [3.23, 3.67, 14.79], [0.64, 1.84, 14.79], [5.18, 0.92, 16.39], [2.59, 4.59, 16.39], [3.23, 0.92, 16.39], [0.64, 4.59, 16.39], [5.18, 3.67, 17.98], [2.59, 1.84, 17.98], [3.23, 3.67, 17.98], [0.64, 1.84, 17.98], [-0.0, 0.92, 19.57], [2.59, 4.6, 19.57], [3.23, 0.92, 19.56], [0.64, 4.59, 19.56], [5.17, 3.66, 21.14], [2.58, 1.85, 21.14], [3.23, 3.68, 21.16], [0.63, 1.83, 21.16], [5.17, 0.89, 22.75], [2.58, 4.62, 22.75], [3.24, 0.92, 22.71], [0.65, 4.59, 22.71], [0.01, 3.65, 24.26], [2.6, 1.86, 24.26], [3.26, 3.69, 24.27], [0.67, 1.83, 24.27], [3.25, 4.13, 37.97], [4.54, 2.75, 36.12], [3.25, 4.13, 34.18], [4.54, 2.76, 32.23], [3.25, 4.13, 30.28], [4.54, 2.76, 28.34], [3.23, 4.11, 26.35], [0.66, 4.13, 37.97], [1.95, 2.75, 36.12], [0.65, 4.13, 34.18], [1.95, 2.76, 32.23], [0.66, 4.14, 30.32], [1.95, 2.76, 28.34], [0.66, 4.16, 26.56], [3.25, 1.37, 37.97], [4.54, 5.51, 36.12], [3.25, 1.38, 34.18], [4.54, 0.0, 32.23], [3.25, 1.37, 30.32], [4.55, 5.5, 28.34], [3.25, 1.35, 26.56], [0.66, 1.37, 37.97], [1.95, 5.51, 36.12], [0.65, 1.38, 34.18], [1.95, 0.0, 32.23], [0.65, 1.39, 30.28], [1.95, 0.01, 28.34], [0.64, 1.4, 26.35]], "largest_force_eV_per_A": 0.043}, "run_times": ["structure search with the learned potential PET-MAD and D3 (76 atoms): 142 s on 16 vCPUs (AMD EPYC).", "r²SCAN+rVV10 potentials and edges of a bulk crystal in our DFT code (4 atoms): 6 s on 16 vCPUs (Intel Xeon).", "HSE06 band edges of a bulk crystal in our DFT code (4 atoms): 9 s on 16 vCPUs (Intel Xeon).", "r²SCAN+rVV10 relaxation of a slab in our DFT code, 3 runs (28 to 76 atoms): 44 to 254 s each on 16 vCPUs (AMD EPYC, Intel Xeon).", "r²SCAN+rVV10 single point of a slab in our DFT code, 3 runs (28 to 76 atoms): 29 to 126 s each on 16 vCPUs (AMD EPYC, Intel Xeon)."]}